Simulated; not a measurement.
{"title": "Diffusion of Ru through ZrB₂, as an interstitial", "series": ["Guests in ZrB₂, between the sites", "Ru in conducting borides, oxides and phosphides, between the sites"], "method": "Plane-wave PAW DFT in our DFT code, in a neutral periodic cell of the ideal crystal, of fixed size, at 0 K, with no zero-point energy or spin–orbit coupling. The learned potential PET-OMat-S 1.0 proposed starting structures, and gives none of the values. r²SCAN relaxed them with quicker settings: a 2×2×2 k-mesh, a smearing of 0.2 eV, coarser grids, larger cores for a host's late metals, and plane waves that fade out around 390 eV. r²SCAN's energies are single points at those structures, on a 5×5×5 mesh (interpolated from a coarser one) with that cutoff at 450 eV and a search for lower electronic and magnetic states, and are extrapolated from a smearing of 0.1 eV to none. PBEsol, RPBE and optB86b-vdW gave single points on the coarse mesh, with spin only where r²SCAN has moments and with those structures stretched to each one's own lattice, and take r²SCAN's correction for the mesh. HSE06 did likewise at r²SCAN's lattice, for r²SCAN's lowest form and highest saddle alone, though a hybrid on so coarse a mesh is unreliable in a conductor.", "search": "The potential found 13 forms and tried 91 paths between them. r²SCAN then made 31 relaxations, screened the saddles that could matter by single points, and made 22 climbing-image elastic bands, from bent starts. No saddle's vibrations were calculated. The search lets the guest push out a host atom that stays near, but adds no other defect to the ideal crystal. This is diffusion through the perfect lattice, while in a real film grain boundaries are often much faster.", "definitions": "The migration barrier is the highest saddle of the lowest path found on which the guest can travel without end, over the defect's lowest form. The highest saddle over the guest's own element is the solution energy plus the barrier. The guest comes from hexagonal close-packed Ru. A relaxation volume is by how much the defect would swell the crystal at a fixed shape (which the bulk modulus also assumes), and directions are on the conventional cell's three axes.", "known_errors": "Interstitials' barriers in compounds haven't been checked against measurements. In tests, a final mesh 1.6 times as dense moved 9 barriers by 0.01 eV on average (0.4% of their size, and 0.03 eV at most), and 21 vacancies' formation energies by 0.03 eV on average (1.4% of their size, and 0.13 eV at most). Cells of twice the size moved 14 barriers by 0.09 eV on average (3.0% of their size, and 0.39 eV at most), and 12 vacancies' formation energies by 0.07 eV on average (2.3% of their size, and 0.29 eV at most). VASP in our DFT code's place moved 7 barriers by 0.01 eV on average (0.3% of their size, and 0.02 eV at most), and 4 vacancies' formation energies by 0.01 eV on average (0.3% of their size, and 0.02 eV at most). The search can miss a lower path or form. Of 53 routes that a test searched again, twice as hard and with other potentials, 4 ended with a saddle or a resting form over 0.1 eV lower, and 2 with one that much higher, by up to 23% of the barrier. ", "host": {"name": "ZrB₂", "structure": "AlB₂ type", "space_group": "P6/mmm (191)", "r²SCAN lattice constants, Å": [3.168, 3.168, 3.551], "r²SCAN bulk modulus, GPa": 243, "supercell": "192 sites, at least 12.67 Å from their images", "formation energy, eV per atom": {"r²SCAN": -1.07, "PBEsol": -1.08, "RPBE": -1.0, "optB86b-vdW": -1.05}, "r²SCAN mean Bader charges, e": {"Zr": 1.65, "B": -0.83}, "r²SCAN chemical potentials, in eV from the pure elements'": {"Zr-rich": {"Zr": 0.0, "B": -1.6}, "B-rich": {"Zr": -3.2, "B": 0.0}}}, "values": {"migration barrier, eV": {"r²SCAN": 2.42, "PBEsol": 2.2, "RPBE": 2.41, "optB86b-vdW": 2.32, "HSE06": 2.46}, "solution energy, eV": {"r²SCAN": 8.7, "PBEsol": 9.03, "RPBE": 8.49, "optB86b-vdW": 8.76}, "highest saddle over the guest's own element, eV": {"r²SCAN": 11.12, "PBEsol": 11.23, "RPBE": 10.9, "optB86b-vdW": 11.07}, "directions": "That barrier is for travel within the (0 0 1) plane or any equivalent.", "migration barrier in all three dimensions, eV": {"r²SCAN": 2.93, "PBEsol": 2.89, "RPBE": 2.84, "optB86b-vdW": 2.87}, "with the guest never resting on a host atom's site": {"lowest such form over the lowest of all, eV": {"r²SCAN": 1.8, "PBEsol": 1.77, "RPBE": 1.79, "optB86b-vdW": 1.87}, "migration barrier from that form, eV": {"r²SCAN": 0.62, "PBEsol": 0.43, "RPBE": 0.62, "optB86b-vdW": 0.44}}, "agreement": "r²SCAN, PBEsol, RPBE and optB86b-vdW put the migration barrier from 2.20 to 2.42 eV, a spread of 9% of r²SCAN's value."}, "rates": {"about": "Each is log₁₀ of a rate in s⁻¹, as ν exp(−E/kT) with that functional's energy. ν is 2.1 THz, the frequency in a sine-shaped well of the limiting hop's r²SCAN height, length and mass. That leaves out the entropy and the number of equivalent hops, which can add two or more decades, and an error of 0.1 eV is 0.75 decades at 400 °C.", "one interstitial's passages over the highest saddle": {"100 °C": {"r²SCAN": -20.3, "PBEsol": -17.4, "RPBE": -20.3, "optB86b-vdW": -19.0}, "400 °C": {"r²SCAN": -5.8, "PBEsol": -4.2, "RPBE": -5.7, "optB86b-vdW": -5.0}, "800 °C": {"r²SCAN": 1.0, "PBEsol": 2.0, "RPBE": 1.0, "optB86b-vdW": 1.4}}}, "the lowest form, in r²SCAN": {"form": "The guest is on a site of B, 0.07 Å from its centre. Empty or shared site: B (1.8 Å from the guest). An atom of B (2.0 Å from the guest) lies off the sites, 1.47 Å from an atom of B. An atom of B (2.0 Å from the guest) lies off the sites, 1.47 Å from an atom of B.", "guest's nearest atoms' distances, Å": {"B": [2.03, 2.03, 2.06, 2.06], "Zr": [2.63, 2.63]}, "guest's moment, μB": 0.0, "relaxation volume, Å³": 28.3, "atoms around the guest (x y z from it, Å)": "B 1.27 -1.59 0.00; B 2.01 -0.31 0.00; B -0.02 2.06 0.00; B -1.80 -1.01 0.00; Zr -1.66 0.96 -1.81; Zr -1.66 0.96 1.81; Zr -0.12 -1.90 1.87; Zr 1.58 1.05 1.87; Zr 1.58 1.05 -1.87; Zr -0.12 -1.90 -1.87; B -1.63 2.82 0.00; B -3.26 0.00 0.00; B 1.56 2.87 0.00; B -1.70 -2.78 0.00; B 1.47 -3.09 0.00; B 3.41 0.27 0.00"}, "the highest saddle, in r²SCAN": {"on a hop in which": "the guest moves 2.01 Å", "guest's nearest atoms' distances, Å": {"B": [2.04, 2.15, 2.17, 2.31, 2.62], "Zr": [2.09, 2.24, 2.56]}, "guest's Bader charge, e": -0.67, "guest's Bader volume, Å³": 13.7, "guest's moment, μB": 0.0, "relaxation volume, Å³": 24.8, "atoms around the guest (x y z from it, Å)": "B -0.46 0.57 1.90; Zr -0.58 -2.00 -0.19; B -0.43 0.55 -2.04; B 1.22 -0.42 1.74; Zr 1.45 1.70 -0.19; B 1.18 -0.41 -1.94; Zr -2.07 1.50 -0.15; B -1.97 -0.43 1.67; B -1.98 -0.44 -1.95; B -0.40 2.35 1.70; Zr 2.71 -1.32 -0.13; B 1.18 -2.30 1.68; B -0.39 2.36 -1.97; B 1.18 -2.31 -1.97; B 2.79 0.51 1.68; B 2.79 0.51 -1.95; B -2.01 -2.30 1.70"}, "path": {"about": "Energies here are r²SCAN's with the quicker settings, over form A, which is the lowest with the final ones. These hops can be repeated without end, and each round advances the guest by 1.58 Å along [1 0 0] on average.", "forms": {"A": {"energy, eV": 0.0, "form": "The guest is on a site of B, 0.07 Å from its centre. Empty or shared site: B (1.8 Å from the guest). An atom of B (2.0 Å from the guest) lies off the sites, 1.47 Å from an atom of B. An atom of B (2.0 Å from the guest) lies off the sites, 1.47 Å from an atom of B."}, "B": {"energy, eV": 2.15, "form": "The guest lies off the sites, 1.47 Å from the nearest."}}, "hops": [{"from": "B", "to": "B", "in which": "the guest moves 2.01 Å", "top, eV": 2.51}]}, "run_times": ["r²SCAN relaxation of the perfect supercell, in our DFT code (192 atoms): 78 s on 16 vCPUs (AMD EPYC).", "r²SCAN single points at the full cutoff, on the fine mesh with a search for lower electronic states, and on the coarse mesh, in our DFT code, 5 runs (192 to 193 atoms): 702 to 1,524 s each on 16 vCPUs (AMD EPYC).", "single points in PBEsol, RPBE, optB86b-vdW, in our DFT code, 2 runs (192 to 193 atoms): 159 to 1,232 s each on 8 vCPUs (AMD EPYC).", "relaxations of a reference crystal or molecule in each functional, in our DFT code, 8 runs (2 to 36 atoms): 6 to 37 s each on 8 vCPUs (AMD EPYC).", "a search for forms and paths with the learned potential PET-OMat-S 1.0, which only proposes structures (193 atoms): 2,249 s on 8 vCPUs (AMD EPYC).", "a stretch of the search for the lowest path, which is many r²SCAN relaxations and elastic bands, in our DFT code, 7 runs (193 atoms): 5 to 3,412 s each on 16 vCPUs (AMD EPYC).", "r²SCAN single points at the full cutoff, on the fine mesh with a search for lower electronic states, and on the coarse mesh, in our DFT code (193 atoms): 666 s on 32 vCPUs (Intel Xeon).", "single points in HSE06, in our DFT code (193 atoms): 62 s on one H200."]}